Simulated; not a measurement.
{"series": "incorporation of an adatom, as the crystal changes (dopant: Be; its sublattice: cation sites; face: (110); cover: none)", "what_changes": "the crystal", "about": "These values are gathered from the members' own records, and the series may have further members that aren't given here. A pair of members is compared in the methods that have both. The methods disagree on it if two put it in opposite orders, each by more than any stated margin, and it's otherwise too close to tell if one is within that margin. Signs are counted likewise. A percentage is null where the mean size is within the margin. Agreement between methods doesn't show that they're right.", "quantities": [{"quantity": "the incorporation energy, in eV", "methods_and_checks": ["Plane-wave PAW DFT on slabs in VASP 6.6.1, with no zero-point terms. A learned potential proposed the structures, r²SCAN+rVV10 converged them, and any other method is a single point on those. This sort of energy hasn't been checked against measurements. These checks, and any counts of repeated searches, are from calculations in our DFT code, another code. On our DFT code's structures for 81 cases, VASP's barriers and energies differed from that code's by a mean 0.016 eV in r²SCAN+rVV10 (1.4% of their mean size), by 0.009 eV or less in HSE06-D3(BJ) and RPBE (under 1%), and by 0.031 eV in rev-vdW-DF2 (3%). In the 38 quickest of 64 cases that were repeated whole, r²SCAN+rVV10's values differed by a median 0.013 eV (1%). But three of those searches ended with another path or site, and had values up to fourfold, or 1.5 eV, apart. RPBE has no dispersion term, so can put a state that dispersion binds, as it does a large adsorbed molecule, far too high. The methods' agreement is therefore also counted without it."], "members": [{"member": "AlAs", "r²SCAN+rVV10": -0.91, "HSE06-D3(BJ)": -0.95, "rev-vdW-DF2": -0.93, "RPBE": -0.94}, {"member": "GaP", "r²SCAN+rVV10": -1.29, "HSE06-D3(BJ)": -1.36, "rev-vdW-DF2": -1.35, "RPBE": -1.33}, {"member": "InP", "r²SCAN+rVV10": -1.77, "HSE06-D3(BJ)": -1.81, "rev-vdW-DF2": -1.82, "RPBE": -1.85}], "agreement": {"margin": 0.03, "all methods but RPBE": {"on_each_member's_sign": {"agree": 3, "disagree": 0}, "on_each_pair's_order": {"agree": 3, "disagree": 0}}, "all methods": {"on_each_member's_sign": {"agree": 3, "disagree": 0}, "on_each_pair's_order": {"agree": 3, "disagree": 0}}, "HSE06-D3(BJ) against r²SCAN+rVV10": {"on_each_member's_sign": {"agree": 3, "disagree": 0}, "on_each_pair's_order": {"agree": 3, "disagree": 0}, "mean_difference": -0.05, "mean_absolute_difference_as_percent_of_the_mean_size": 3.8, "mean_absolute_difference_in_changes_between_members_as_percent_of_their_mean_size": 3.5}, "rev-vdW-DF2 against r²SCAN+rVV10": {"on_each_member's_sign": {"agree": 3, "disagree": 0}, "on_each_pair's_order": {"agree": 3, "disagree": 0}, "mean_difference": -0.0433, "mean_absolute_difference_as_percent_of_the_mean_size": 3.3, "mean_absolute_difference_in_changes_between_members_as_percent_of_their_mean_size": 4.7}, "RPBE against r²SCAN+rVV10": {"on_each_member's_sign": {"agree": 3, "disagree": 0}, "on_each_pair's_order": {"agree": 3, "disagree": 0}, "mean_difference": -0.05, "mean_absolute_difference_as_percent_of_the_mean_size": 3.8, "mean_absolute_difference_in_changes_between_members_as_percent_of_their_mean_size": 5.8}}}]}